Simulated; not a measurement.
{"series": "Thermal ALD from Co(CH2CHCH2)(CO)3 and Si3H8", "what_changes": "the film or its face", "about": "These values are gathered from the members' own records, and the series may have further members that aren't given here. A pair of members is compared in the methods that have both. The methods disagree on it if two put it in opposite orders, each by more than any stated margin, and it's otherwise too close to tell if one is within that margin. Signs are counted likewise. A percentage is null where the mean size is within the margin. Agreement between methods doesn't show that they're right.", "quantities": [{"quantity": "the lowest temperature at which the precursor by itself goes on depositing its metal, or a carbide, nitride, oxide or phosphide of it, in K", "methods_and_checks": ["Our own mean-field simulations of thermal ALD on one face of the film, every 25 °C from 50 to 650 °C, with rate constants from plane-wave DFT: rev-vdW-DF2's structures and vibrations, and each functional's single points. Doses are 10 Pa of the precursor for 2 s and 100 Pa of each co-reactant for 10 s. optB88-vdW is close kin to rev-vdW-DF2, and RPBE has no dispersion, which can give a molecule a false barrier to landing. The model has only the film's own surface and buries free carbon only where a quantity says so, so it can miss the decomposition that ends a real window. It assumes that by-products never return, so that an uphill cycle can run, that a dose of Si or B limits itself, and that just one layer of a compound film can react in a cycle, and mixes freely. It also assumes that H and a co-reactant's own species don't crowd the precursor's, though in DFT's layers they do. Many windows rest on that, so a note gives rev-vdW-DF2's value with shared crowding where it differs. Each cycle has its own list of steps, whose choice can change a carbon-bearing precursor's growth hundreds of times, and decide whether there is any. A full layer can jam, since a step's products need their whole size in it, which can give a false lack of growth. Growth can be very sensitive to those sizes: making one residue 7% smaller cut one cycle's a hundredfold, and giving fragments that differ only in H their own sizes, in place of one, moved some onsets by over 200 K, in several functionals alike. Growth counts as the film's where it's near its composition, the precursor doesn't go on depositing with its residues, and no one foreign solid stays favoured, with over one atom a nm² of its foreign elements on the face, through all the doses (in unlimited growth, the precursor's) of the last cycle, or of most of the last ones where they swing. One usually is after some dose, so a real film may be impure. Growth doesn't count as self-limited where a longer dose of the precursor, or of a co-reactant with Al or Zn, was found to raise the deposit steeply, to several layers. All four functionals put every checked deposition from a halide, a carbonyl or RuO4 too far uphill, by about half of its enthalpy's mean size, so a lack of growth, or etching, may be false even where they agree. This model missed our pass mark against published processes (70% of each outcome right, and temperatures within 50 K, better than guessing their median and 75% in order). So did an earlier version, whose cases guided its changes. It ran at its own doses, on flat faces, and is fitted to no case, but wasn't built blind to any. Growth counted, self-limited or not, at any temperature that the paper tried, unless one foreign solid stayed favoured. The figures are rev-vdW-DF2's. Its new cases are too few for a pass. Of 6 processes that grew the metal, it grew it in 3, but all of those are just old cases with one more dose. In 6 that grew an oxide or a nitride, it grew no metal, but nothing else either. For 7 precursors, its temperatures of decomposition were a mean 219 K from the published ones (42% of the absolute temperature; +162 K with its sign), or 120 K (23%; +40 K) if their carbon can become graphite, against 85 K for guessing their median. Many of the published ones are only upper bounds, and one is disputed. On the old cases, which are no test of the changes, it grew the metal in 19 of the 24 that did (RPBE in 4, and rev-vdW-DF2 in 2 if every adsorbate crowds every other), and wrongly in 3 of the 11 that didn't. It was off by 78 K (16%; +58 K) in 18 lowest reported temperatures of growth, against 47 K for guessing, and by 267 K (50%; +255 K) in 8 of decomposition, or 126 K (24%; +37 K) with graphite, against 86 K. Temperatures outside 50 to 650 °C count as those ends, and without graphite 9 of the 15 precursors didn't decompose below 650 °C. Most of the processes that grew the metal burn the ligands of Ru, Rh or Ir, and none confirms the model's growth from a chloride, or of a silicide or an aluminide. The model also missed our pass mark on published processes for Co, Cu, Ni, Pt, W and four nitrides, with no silicide or aluminide among them. They were listed beforehand, but the model was then changed after runs on closely related cycles, and a few weren't calculated. In rev-vdW-DF2 it grew the metal in 13 of 15 that did (7 if every adsorbate crowds every other, and 4 in RPBE), though two of those were only a Cu precursor's own decomposition. The count stayed at 13 until more of nitrogen's steps were added, which made it 14, but that came after these results had been seen, so the gain is no test. It grew the metal in just 2 of 12 more that had been set aside as poorer tests. It grew a conducting nitride in 2 of 10 that did, and only from 450 °C. Of 28 that gave an oxide, another nitride or nothing, it wrongly grew the conductor in 11 (4 with that crowding), and nothing in 14. With O₂ or O₃ as the only co-reactant, all 12 processes of Co, Cu, Ni and W really gave oxides, but it gave the metal in 7. It was off by a mean 122 K (23% of the absolute temperature; +89 K with its sign) in 11 lowest reported temperatures of growth, most of all on the nitrides, against 79 K for guessing their median. In 11 temperatures of decomposition, many only bounds and none on Cu or Ni, it was off by 264 K (51%; +264 K), or 135 K (26%; +84 K) with graphite, against 66 K. Those figures count as 650 °C the 2 that didn't grow below that, and the 7 that didn't decompose (1 with graphite)."], "members": [{"member": "CoSi(100)", "note": "With shared crowding, 448 K. Any metal from the precursor by itself grows at this compound face's rates, though it would soon cover the face, so such growth may be false. The precursor's carbon has no sink in the model's main runs, so any that stays shuts the face, and limits the growth by assumption. A lack of deposition by the precursor alone, or a window's upper end, is therefore no sign that it's stable. In the other limit, if its carbon can also become graphite with no barrier, which may be too easy, the precursor alone first goes on depositing at 200 °C in rev-vdW-DF2. Only bare C atoms and chains become graphite, so any other fragments can jam the face, and delay that by over 100 K.", "rev-vdW-DF2": 548.0, "r²SCAN+rVV10": 673.0, "optB88-vdW": 473.0, "RPBE": 548.0}, {"member": "CoSi₂(110)", "note": "No temperature can be given in rev-vdW-DF2, r²SCAN+rVV10, optB88-vdW and RPBE. With shared crowding, 773 K. The precursor's carbon has no sink in the model's main runs, so any that stays shuts the face, and limits the growth by assumption. A lack of deposition by the precursor alone, or a window's upper end, is therefore no sign that it's stable. In the other limit, if its carbon can also become graphite with no barrier, which may be too easy, the precursor alone first goes on depositing at 475 °C in rev-vdW-DF2. Only bare C atoms and chains become graphite, so any other fragments can jam the face, and delay that by over 100 K."}, {"member": "CoSi₂(111)", "note": "No temperature can be given in RPBE. With shared crowding, 548 K. Any metal from the precursor by itself grows at this compound face's rates, though it would soon cover the face, so such growth may be false. The precursor's carbon has no sink in the model's main runs, so any that stays shuts the face, and limits the growth by assumption. A lack of deposition by the precursor alone, or a window's upper end, is therefore no sign that it's stable. In the other limit, if its carbon can also become graphite with no barrier, which may be too easy, the precursor alone first goes on depositing at 250 °C in rev-vdW-DF2. Only bare C atoms and chains become graphite, so any other fragments can jam the face, and delay that by over 100 K.", "rev-vdW-DF2": 523.0, "optB88-vdW": 573.0}]}, {"quantity": "the lowest temperature at which one dose of the precursor by itself leaves a C atom a nm² in broken ligands, in K", "methods_and_checks": ["Our own mean-field simulations of thermal ALD on one face of the film, every 25 °C from 50 to 650 °C, with rate constants from plane-wave DFT: rev-vdW-DF2's structures and vibrations, and each functional's single points. Doses are 10 Pa of the precursor for 2 s and 100 Pa of each co-reactant for 10 s. optB88-vdW is close kin to rev-vdW-DF2, and RPBE has no dispersion, which can give a molecule a false barrier to landing. The model has only the film's own surface and buries free carbon only where a quantity says so, so it can miss the decomposition that ends a real window. It assumes that by-products never return, so that an uphill cycle can run, that a dose of Si or B limits itself, and that just one layer of a compound film can react in a cycle, and mixes freely. It also assumes that H and a co-reactant's own species don't crowd the precursor's, though in DFT's layers they do. Many windows rest on that, so a note gives rev-vdW-DF2's value with shared crowding where it differs. Each cycle has its own list of steps, whose choice can change a carbon-bearing precursor's growth hundreds of times, and decide whether there is any. A full layer can jam, since a step's products need their whole size in it, which can give a false lack of growth. Growth can be very sensitive to those sizes: making one residue 7% smaller cut one cycle's a hundredfold, and giving fragments that differ only in H their own sizes, in place of one, moved some onsets by over 200 K, in several functionals alike. Growth counts as the film's where it's near its composition, the precursor doesn't go on depositing with its residues, and no one foreign solid stays favoured, with over one atom a nm² of its foreign elements on the face, through all the doses (in unlimited growth, the precursor's) of the last cycle, or of most of the last ones where they swing. One usually is after some dose, so a real film may be impure. Growth doesn't count as self-limited where a longer dose of the precursor, or of a co-reactant with Al or Zn, was found to raise the deposit steeply, to several layers. All four functionals put every checked deposition from a halide, a carbonyl or RuO4 too far uphill, by about half of its enthalpy's mean size, so a lack of growth, or etching, may be false even where they agree. This model missed our pass mark against published processes (70% of each outcome right, and temperatures within 50 K, better than guessing their median and 75% in order). So did an earlier version, whose cases guided its changes. It ran at its own doses, on flat faces, and is fitted to no case, but wasn't built blind to any. Growth counted, self-limited or not, at any temperature that the paper tried, unless one foreign solid stayed favoured. The figures are rev-vdW-DF2's. Its new cases are too few for a pass. Of 6 processes that grew the metal, it grew it in 3, but all of those are just old cases with one more dose. In 6 that grew an oxide or a nitride, it grew no metal, but nothing else either. For 7 precursors, its temperatures of decomposition were a mean 219 K from the published ones (42% of the absolute temperature; +162 K with its sign), or 120 K (23%; +40 K) if their carbon can become graphite, against 85 K for guessing their median. Many of the published ones are only upper bounds, and one is disputed. On the old cases, which are no test of the changes, it grew the metal in 19 of the 24 that did (RPBE in 4, and rev-vdW-DF2 in 2 if every adsorbate crowds every other), and wrongly in 3 of the 11 that didn't. It was off by 78 K (16%; +58 K) in 18 lowest reported temperatures of growth, against 47 K for guessing, and by 267 K (50%; +255 K) in 8 of decomposition, or 126 K (24%; +37 K) with graphite, against 86 K. Temperatures outside 50 to 650 °C count as those ends, and without graphite 9 of the 15 precursors didn't decompose below 650 °C. Most of the processes that grew the metal burn the ligands of Ru, Rh or Ir, and none confirms the model's growth from a chloride, or of a silicide or an aluminide. The model also missed our pass mark on published processes for Co, Cu, Ni, Pt, W and four nitrides, with no silicide or aluminide among them. They were listed beforehand, but the model was then changed after runs on closely related cycles, and a few weren't calculated. In rev-vdW-DF2 it grew the metal in 13 of 15 that did (7 if every adsorbate crowds every other, and 4 in RPBE), though two of those were only a Cu precursor's own decomposition. The count stayed at 13 until more of nitrogen's steps were added, which made it 14, but that came after these results had been seen, so the gain is no test. It grew the metal in just 2 of 12 more that had been set aside as poorer tests. It grew a conducting nitride in 2 of 10 that did, and only from 450 °C. Of 28 that gave an oxide, another nitride or nothing, it wrongly grew the conductor in 11 (4 with that crowding), and nothing in 14. With O₂ or O₃ as the only co-reactant, all 12 processes of Co, Cu, Ni and W really gave oxides, but it gave the metal in 7. It was off by a mean 122 K (23% of the absolute temperature; +89 K with its sign) in 11 lowest reported temperatures of growth, most of all on the nitrides, against 79 K for guessing their median. In 11 temperatures of decomposition, many only bounds and none on Cu or Ni, it was off by 264 K (51%; +264 K), or 135 K (26%; +84 K) with graphite, against 66 K. Those figures count as 650 °C the 2 that didn't grow below that, and the 7 that didn't decompose (1 with graphite)."], "members": [{"member": "CoSi(100)", "note": "With shared crowding, 423 K. Any metal from the precursor by itself grows at this compound face's rates, though it would soon cover the face, so such growth may be false. The precursor's carbon has no sink in the model's main runs, so any that stays shuts the face, and limits the growth by assumption. A lack of deposition by the precursor alone, or a window's upper end, is therefore no sign that it's stable. In the other limit, if its carbon can also become graphite with no barrier, which may be too easy, the precursor alone first goes on depositing at 200 °C in rev-vdW-DF2. Only bare C atoms and chains become graphite, so any other fragments can jam the face, and delay that by over 100 K.", "rev-vdW-DF2": 398.0, "r²SCAN+rVV10": 423.0, "optB88-vdW": 398.0, "RPBE": 398.0}, {"member": "CoSi₂(110)", "note": "None up to 923 K in RPBE. Perhaps lower in rev-vdW-DF2, r²SCAN+rVV10 and optB88-vdW. The precursor's carbon has no sink in the model's main runs, so any that stays shuts the face, and limits the growth by assumption. A lack of deposition by the precursor alone, or a window's upper end, is therefore no sign that it's stable. In the other limit, if its carbon can also become graphite with no barrier, which may be too easy, the precursor alone first goes on depositing at 475 °C in rev-vdW-DF2. Only bare C atoms and chains become graphite, so any other fragments can jam the face, and delay that by over 100 K.", "rev-vdW-DF2": 323.0, "r²SCAN+rVV10": 323.0, "optB88-vdW": 323.0}, {"member": "CoSi₂(111)", "note": "None up to 923 K in RPBE. Perhaps lower in rev-vdW-DF2, r²SCAN+rVV10 and optB88-vdW. Any metal from the precursor by itself grows at this compound face's rates, though it would soon cover the face, so such growth may be false. The precursor's carbon has no sink in the model's main runs, so any that stays shuts the face, and limits the growth by assumption. A lack of deposition by the precursor alone, or a window's upper end, is therefore no sign that it's stable. In the other limit, if its carbon can also become graphite with no barrier, which may be too easy, the precursor alone first goes on depositing at 250 °C in rev-vdW-DF2. Only bare C atoms and chains become graphite, so any other fragments can jam the face, and delay that by over 100 K.", "rev-vdW-DF2": 323.0, "r²SCAN+rVV10": 323.0, "optB88-vdW": 323.0}], "agreement": {"margin": 25.0, "all methods but RPBE": {"on_each_member's_sign": {"agree": 3, "disagree": 0}, "on_each_pair's_order": {"agree": 2, "disagree": 0, "too_close_to_tell": 1}}, "all methods": {"on_each_member's_sign": {"agree": 3, "disagree": 0}, "on_each_pair's_order": {"agree": 2, "disagree": 0, "too_close_to_tell": 1}}, "r²SCAN+rVV10 against rev-vdW-DF2": {"on_each_member's_sign": {"agree": 3, "disagree": 0}, "on_each_pair's_order": {"agree": 2, "disagree": 0, "too_close_to_tell": 1}, "mean_difference": 8.33, "mean_absolute_difference_as_percent_of_the_mean_size": 2.4, "mean_absolute_difference_in_changes_between_members_as_percent_of_their_mean_size": 33.3}, "optB88-vdW against rev-vdW-DF2": {"on_each_member's_sign": {"agree": 3, "disagree": 0}, "on_each_pair's_order": {"agree": 2, "disagree": 0, "too_close_to_tell": 1}, "mean_difference": 0.0, "mean_absolute_difference_as_percent_of_the_mean_size": 0.0, "mean_absolute_difference_in_changes_between_members_as_percent_of_their_mean_size": 0.0}}}, {"quantity": "the lowest temperature at which the precursor by itself goes on depositing if its carbon can also become graphite with no barrier, in K", "methods_and_checks": ["Our own mean-field simulations of thermal ALD on one face of the film, every 25 °C from 50 to 650 °C, with rate constants from plane-wave DFT: rev-vdW-DF2's structures and vibrations, and each functional's single points. Doses are 10 Pa of the precursor for 2 s and 100 Pa of each co-reactant for 10 s. optB88-vdW is close kin to rev-vdW-DF2, and RPBE has no dispersion, which can give a molecule a false barrier to landing. The model has only the film's own surface and buries free carbon only where a quantity says so, so it can miss the decomposition that ends a real window. It assumes that by-products never return, so that an uphill cycle can run, that a dose of Si or B limits itself, and that just one layer of a compound film can react in a cycle, and mixes freely. It also assumes that H and a co-reactant's own species don't crowd the precursor's, though in DFT's layers they do. Many windows rest on that, so a note gives rev-vdW-DF2's value with shared crowding where it differs. Each cycle has its own list of steps, whose choice can change a carbon-bearing precursor's growth hundreds of times, and decide whether there is any. A full layer can jam, since a step's products need their whole size in it, which can give a false lack of growth. Growth can be very sensitive to those sizes: making one residue 7% smaller cut one cycle's a hundredfold, and giving fragments that differ only in H their own sizes, in place of one, moved some onsets by over 200 K, in several functionals alike. Growth counts as the film's where it's near its composition, the precursor doesn't go on depositing with its residues, and no one foreign solid stays favoured, with over one atom a nm² of its foreign elements on the face, through all the doses (in unlimited growth, the precursor's) of the last cycle, or of most of the last ones where they swing. One usually is after some dose, so a real film may be impure. Growth doesn't count as self-limited where a longer dose of the precursor, or of a co-reactant with Al or Zn, was found to raise the deposit steeply, to several layers. All four functionals put every checked deposition from a halide, a carbonyl or RuO4 too far uphill, by about half of its enthalpy's mean size, so a lack of growth, or etching, may be false even where they agree. This model missed our pass mark against published processes (70% of each outcome right, and temperatures within 50 K, better than guessing their median and 75% in order). So did an earlier version, whose cases guided its changes. It ran at its own doses, on flat faces, and is fitted to no case, but wasn't built blind to any. Growth counted, self-limited or not, at any temperature that the paper tried, unless one foreign solid stayed favoured. The figures are rev-vdW-DF2's. Its new cases are too few for a pass. Of 6 processes that grew the metal, it grew it in 3, but all of those are just old cases with one more dose. In 6 that grew an oxide or a nitride, it grew no metal, but nothing else either. For 7 precursors, its temperatures of decomposition were a mean 219 K from the published ones (42% of the absolute temperature; +162 K with its sign), or 120 K (23%; +40 K) if their carbon can become graphite, against 85 K for guessing their median. Many of the published ones are only upper bounds, and one is disputed. On the old cases, which are no test of the changes, it grew the metal in 19 of the 24 that did (RPBE in 4, and rev-vdW-DF2 in 2 if every adsorbate crowds every other), and wrongly in 3 of the 11 that didn't. It was off by 78 K (16%; +58 K) in 18 lowest reported temperatures of growth, against 47 K for guessing, and by 267 K (50%; +255 K) in 8 of decomposition, or 126 K (24%; +37 K) with graphite, against 86 K. Temperatures outside 50 to 650 °C count as those ends, and without graphite 9 of the 15 precursors didn't decompose below 650 °C. Most of the processes that grew the metal burn the ligands of Ru, Rh or Ir, and none confirms the model's growth from a chloride, or of a silicide or an aluminide. The model also missed our pass mark on published processes for Co, Cu, Ni, Pt, W and four nitrides, with no silicide or aluminide among them. They were listed beforehand, but the model was then changed after runs on closely related cycles, and a few weren't calculated. In rev-vdW-DF2 it grew the metal in 13 of 15 that did (7 if every adsorbate crowds every other, and 4 in RPBE), though two of those were only a Cu precursor's own decomposition. The count stayed at 13 until more of nitrogen's steps were added, which made it 14, but that came after these results had been seen, so the gain is no test. It grew the metal in just 2 of 12 more that had been set aside as poorer tests. It grew a conducting nitride in 2 of 10 that did, and only from 450 °C. Of 28 that gave an oxide, another nitride or nothing, it wrongly grew the conductor in 11 (4 with that crowding), and nothing in 14. With O₂ or O₃ as the only co-reactant, all 12 processes of Co, Cu, Ni and W really gave oxides, but it gave the metal in 7. It was off by a mean 122 K (23% of the absolute temperature; +89 K with its sign) in 11 lowest reported temperatures of growth, most of all on the nitrides, against 79 K for guessing their median. In 11 temperatures of decomposition, many only bounds and none on Cu or Ni, it was off by 264 K (51%; +264 K), or 135 K (26%; +84 K) with graphite, against 66 K. Those figures count as 650 °C the 2 that didn't grow below that, and the 7 that didn't decompose (1 with graphite)."], "members": [{"member": "CoSi(100)", "note": "With shared crowding, 423 K. Any metal from the precursor by itself grows at this compound face's rates, though it would soon cover the face, so such growth may be false. The precursor's carbon has no sink in the model's main runs, so any that stays shuts the face, and limits the growth by assumption. A lack of deposition by the precursor alone, or a window's upper end, is therefore no sign that it's stable. In the other limit, if its carbon can also become graphite with no barrier, which may be too easy, the precursor alone first goes on depositing at 200 °C in rev-vdW-DF2. Only bare C atoms and chains become graphite, so any other fragments can jam the face, and delay that by over 100 K.", "rev-vdW-DF2": 473.0, "optB88-vdW": 473.0, "RPBE": 523.0}, {"member": "CoSi₂(110)", "note": "No temperature can be given in RPBE. With shared crowding, none. The precursor's carbon has no sink in the model's main runs, so any that stays shuts the face, and limits the growth by assumption. A lack of deposition by the precursor alone, or a window's upper end, is therefore no sign that it's stable. In the other limit, if its carbon can also become graphite with no barrier, which may be too easy, the precursor alone first goes on depositing at 475 °C in rev-vdW-DF2. Only bare C atoms and chains become graphite, so any other fragments can jam the face, and delay that by over 100 K.", "rev-vdW-DF2": 748.0, "r²SCAN+rVV10": 798.0, "optB88-vdW": 723.0}, {"member": "CoSi₂(111)", "note": "No temperature can be given in RPBE. With shared crowding, 548 K. Any metal from the precursor by itself grows at this compound face's rates, though it would soon cover the face, so such growth may be false. The precursor's carbon has no sink in the model's main runs, so any that stays shuts the face, and limits the growth by assumption. A lack of deposition by the precursor alone, or a window's upper end, is therefore no sign that it's stable. In the other limit, if its carbon can also become graphite with no barrier, which may be too easy, the precursor alone first goes on depositing at 250 °C in rev-vdW-DF2. Only bare C atoms and chains become graphite, so any other fragments can jam the face, and delay that by over 100 K.", "rev-vdW-DF2": 523.0, "optB88-vdW": 573.0}]}, {"quantity": "the width of the film's window of self-limited growth up to 400 °C, in K (25 for each temperature in it)", "methods_and_checks": ["Our own mean-field simulations of thermal ALD on one face of the film, every 25 °C from 50 to 650 °C, with rate constants from plane-wave DFT: rev-vdW-DF2's structures and vibrations, and each functional's single points. Doses are 10 Pa of the precursor for 2 s and 100 Pa of each co-reactant for 10 s. optB88-vdW is close kin to rev-vdW-DF2, and RPBE has no dispersion, which can give a molecule a false barrier to landing. The model has only the film's own surface and buries free carbon only where a quantity says so, so it can miss the decomposition that ends a real window. It assumes that by-products never return, so that an uphill cycle can run, that a dose of Si or B limits itself, and that just one layer of a compound film can react in a cycle, and mixes freely. It also assumes that H and a co-reactant's own species don't crowd the precursor's, though in DFT's layers they do. Many windows rest on that, so a note gives rev-vdW-DF2's value with shared crowding where it differs. Each cycle has its own list of steps, whose choice can change a carbon-bearing precursor's growth hundreds of times, and decide whether there is any. A full layer can jam, since a step's products need their whole size in it, which can give a false lack of growth. Growth can be very sensitive to those sizes: making one residue 7% smaller cut one cycle's a hundredfold, and giving fragments that differ only in H their own sizes, in place of one, moved some onsets by over 200 K, in several functionals alike. Growth counts as the film's where it's near its composition, the precursor doesn't go on depositing with its residues, and no one foreign solid stays favoured, with over one atom a nm² of its foreign elements on the face, through all the doses (in unlimited growth, the precursor's) of the last cycle, or of most of the last ones where they swing. One usually is after some dose, so a real film may be impure. Growth doesn't count as self-limited where a longer dose of the precursor, or of a co-reactant with Al or Zn, was found to raise the deposit steeply, to several layers. All four functionals put every checked deposition from a halide, a carbonyl or RuO4 too far uphill, by about half of its enthalpy's mean size, so a lack of growth, or etching, may be false even where they agree. This model missed our pass mark against published processes (70% of each outcome right, and temperatures within 50 K, better than guessing their median and 75% in order). So did an earlier version, whose cases guided its changes. It ran at its own doses, on flat faces, and is fitted to no case, but wasn't built blind to any. Growth counted, self-limited or not, at any temperature that the paper tried, unless one foreign solid stayed favoured. The figures are rev-vdW-DF2's. Its new cases are too few for a pass. Of 6 processes that grew the metal, it grew it in 3, but all of those are just old cases with one more dose. In 6 that grew an oxide or a nitride, it grew no metal, but nothing else either. For 7 precursors, its temperatures of decomposition were a mean 219 K from the published ones (42% of the absolute temperature; +162 K with its sign), or 120 K (23%; +40 K) if their carbon can become graphite, against 85 K for guessing their median. Many of the published ones are only upper bounds, and one is disputed. On the old cases, which are no test of the changes, it grew the metal in 19 of the 24 that did (RPBE in 4, and rev-vdW-DF2 in 2 if every adsorbate crowds every other), and wrongly in 3 of the 11 that didn't. It was off by 78 K (16%; +58 K) in 18 lowest reported temperatures of growth, against 47 K for guessing, and by 267 K (50%; +255 K) in 8 of decomposition, or 126 K (24%; +37 K) with graphite, against 86 K. Temperatures outside 50 to 650 °C count as those ends, and without graphite 9 of the 15 precursors didn't decompose below 650 °C. Most of the processes that grew the metal burn the ligands of Ru, Rh or Ir, and none confirms the model's growth from a chloride, or of a silicide or an aluminide. The model also missed our pass mark on published processes for Co, Cu, Ni, Pt, W and four nitrides, with no silicide or aluminide among them. They were listed beforehand, but the model was then changed after runs on closely related cycles, and a few weren't calculated. In rev-vdW-DF2 it grew the metal in 13 of 15 that did (7 if every adsorbate crowds every other, and 4 in RPBE), though two of those were only a Cu precursor's own decomposition. The count stayed at 13 until more of nitrogen's steps were added, which made it 14, but that came after these results had been seen, so the gain is no test. It grew the metal in just 2 of 12 more that had been set aside as poorer tests. It grew a conducting nitride in 2 of 10 that did, and only from 450 °C. Of 28 that gave an oxide, another nitride or nothing, it wrongly grew the conductor in 11 (4 with that crowding), and nothing in 14. With O₂ or O₃ as the only co-reactant, all 12 processes of Co, Cu, Ni and W really gave oxides, but it gave the metal in 7. It was off by a mean 122 K (23% of the absolute temperature; +89 K with its sign) in 11 lowest reported temperatures of growth, most of all on the nitrides, against 79 K for guessing their median. In 11 temperatures of decomposition, many only bounds and none on Cu or Ni, it was off by 264 K (51%; +264 K), or 135 K (26%; +84 K) with graphite, against 66 K. Those figures count as 650 °C the 2 that didn't grow below that, and the 7 that didn't decompose (1 with graphite)."], "members": [{"member": "CoSi(100)", "note": "Any metal from the precursor by itself grows at this compound face's rates, though it would soon cover the face, so such growth may be false. The precursor's carbon has no sink in the model's main runs, so any that stays shuts the face, and limits the growth by assumption. A lack of deposition by the precursor alone, or a window's upper end, is therefore no sign that it's stable. In the other limit, if its carbon can also become graphite with no barrier, which may be too easy, the precursor alone first goes on depositing at 200 °C in rev-vdW-DF2. Only bare C atoms and chains become graphite, so any other fragments can jam the face, and delay that by over 100 K. Growth counts as self-limited at 375 to 525 °C in RPBE, though it's unlimited at a lower temperature. Only thresholds tell the two apart, so it may still rise in step with the dose. ", "rev-vdW-DF2": 0.0, "r²SCAN+rVV10": 0.0, "optB88-vdW": 0.0, "RPBE": 0.0}, {"member": "CoSi₂(110)", "note": "The precursor's carbon has no sink in the model's main runs, so any that stays shuts the face, and limits the growth by assumption. A lack of deposition by the precursor alone, or a window's upper end, is therefore no sign that it's stable. In the other limit, if its carbon can also become graphite with no barrier, which may be too easy, the precursor alone first goes on depositing at 475 °C in rev-vdW-DF2. Only bare C atoms and chains become graphite, so any other fragments can jam the face, and delay that by over 100 K.", "rev-vdW-DF2": 0.0, "r²SCAN+rVV10": 0.0, "optB88-vdW": 0.0, "RPBE": 0.0}, {"member": "CoSi₂(111)", "note": "Any metal from the precursor by itself grows at this compound face's rates, though it would soon cover the face, so such growth may be false. The precursor's carbon has no sink in the model's main runs, so any that stays shuts the face, and limits the growth by assumption. A lack of deposition by the precursor alone, or a window's upper end, is therefore no sign that it's stable. In the other limit, if its carbon can also become graphite with no barrier, which may be too easy, the precursor alone first goes on depositing at 250 °C in rev-vdW-DF2. Only bare C atoms and chains become graphite, so any other fragments can jam the face, and delay that by over 100 K. In rev-vdW-DF2 at 400 °C a dose converts or removes nearly all of the main solid in the one layer within reach, so with a deeper reach it might go on.", "rev-vdW-DF2": 0.0, "r²SCAN+rVV10": 0.0, "optB88-vdW": 0.0, "RPBE": 0.0}], "agreement": {"margin": 25.0, "all methods but RPBE": {"on_each_member's_sign": {"agree": 0, "disagree": 0, "too_close_to_tell": 3}, "on_each_pair's_order": {"agree": 0, "disagree": 0, "too_close_to_tell": 3}}, "all methods": {"on_each_member's_sign": {"agree": 0, "disagree": 0, "too_close_to_tell": 3}, "on_each_pair's_order": {"agree": 0, "disagree": 0, "too_close_to_tell": 3}}, "r²SCAN+rVV10 against rev-vdW-DF2": {"on_each_member's_sign": {"agree": 0, "disagree": 0, "too_close_to_tell": 3}, "on_each_pair's_order": {"agree": 0, "disagree": 0, "too_close_to_tell": 3}, "mean_difference": 0.0, "mean_absolute_difference_as_percent_of_the_mean_size": null, "mean_absolute_difference_in_changes_between_members_as_percent_of_their_mean_size": null}, "optB88-vdW against rev-vdW-DF2": {"on_each_member's_sign": {"agree": 0, "disagree": 0, "too_close_to_tell": 3}, "on_each_pair's_order": {"agree": 0, "disagree": 0, "too_close_to_tell": 3}, "mean_difference": 0.0, "mean_absolute_difference_as_percent_of_the_mean_size": null, "mean_absolute_difference_in_changes_between_members_as_percent_of_their_mean_size": null}, "RPBE against rev-vdW-DF2": {"on_each_member's_sign": {"agree": 0, "disagree": 0, "too_close_to_tell": 3}, "on_each_pair's_order": {"agree": 0, "disagree": 0, "too_close_to_tell": 3}, "mean_difference": 0.0, "mean_absolute_difference_as_percent_of_the_mean_size": null, "mean_absolute_difference_in_changes_between_members_as_percent_of_their_mean_size": null}}}]}